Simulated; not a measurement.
{"material": "amorphous Si₈₅Sc₁₀Y₅ oxide", "family": "silicate, aluminate and oxynitride glasses", "design": {"Al": 0, "Mg": 0, "Sr": 0, "La": 0, "Y": 5, "Sc": 10, "Ta": 0, "Ti": 0, "nitrogen": 0}, "nominal_atomic_percent": {"Si": 29.06, "Sc": 3.42, "Y": 1.71, "O": 65.81}, "method": "One small cell of this glass, which a learned potential quenched from the melt. r²SCAN in the DFT code relaxed the atoms without spin, in a cell whose volume the potential had set, and HSE06 was run on the result. A gap lies between a cell's highest filled and lowest empty levels at Γ, so tail and defect states count. The formation energy is from the elements' crystals and O₂ and N₂ molecules, with no correction. The quench is many orders of magnitude faster than any real melt's, and the glass has no hydrogen or pores, so a deposited film may be denser or lighter. This composition may crystallise or unmix when it is really melted.", "check_against_measurements": "None of these values has been checked against measurements.", "atoms_in_the_cell": {"O": 52, "Sc": 3, "Si": 23, "Y": 1}, "shows_crystalline_order": false, "formation_energy_ev_per_atom": -3.001, "r2scan_gap_ev": 4.668, "hse06_gap_ev": 5.772, "relaxation": {"converged": true, "steps": 13, "energy_change_ev": -0.122, "largest_force_left_ev_per_angstrom": 0.034}, "structure_from_the_learned_potential": {"cubic_cell_side_angstrom": 10.604, "positions_angstrom": {"O": [[10.311, 5.291, 8.831], [1.262, 9.375, 1.667], [8.323, 1.07, 0.136], [9.833, 5.061, 2.297], [5.505, 0.811, 5.748], [4.19, 8.169, 5.405], [4.056, 2.373, 10.38], [1.234, 6.84, 5.721], [6.082, 3.595, 9.28], [1.646, 7.822, 10.259], [3.251, 5.159, 5.762], [8.511, 3.578, 4.02], [2.909, 0.649, 6.633], [1.58, 4.282, 1.375], [1.012, 4.329, 6.719], [10.186, 1.595, 4.892], [2.191, 0.439, 3.495], [8.593, 3.521, 9.578], [9.435, 7.834, 5.844], [7.126, 6.733, 5.615], [4.893, 9.55, 7.459], [2.849, 8.252, 7.908], [3.789, 4.041, 8.122], [0.847, 9.549, 6.025], [7.228, 7.618, 1.159], [1.324, 3.375, 9.392], [5.004, 1.652, 8.037], [5.505, 7.289, 3.185], [7.622, 1.031, 4.169], [10.214, 2.754, 0.813], [2.976, 0.171, 9.429], [1.835, 1.684, 0.723], [8.231, 6.369, 9.802], [8.155, 9.133, 9.796], [8.091, 7.991, 3.566], [1.263, 4.864, 4.008], [7.845, 3.362, 1.494], [8.057, 2.684, 6.18], [5.621, 9.81, 3.755], [10.203, 0.097, 9.091], [0.421, 7.928, 7.96], [3.68, 0.063, 1.345], [8.021, 4.85, 7.57], [7.322, 5.529, 2.884], [7.38, 9.451, 5.647], [4.719, 6.589, 7.435], [3.329, 8.698, 3.035], [5.655, 4.263, 6.321], [1.192, 6.764, 2.091], [9.843, 7.861, 0.74], [2.122, 5.819, 8.567], [7.744, 0.751, 8.292]], "Sc": [[1.348, 0.717, 5.141], [7.22, 2.602, 7.988], [7.412, 4.789, 5.706]], "Si": [[7.981, 8.006, 5.204], [3.199, 1.034, 0.14], [8.415, 4.379, 2.603], [0.328, 8.04, 6.3], [8.632, 0.068, 9.43], [8.729, 5.084, 8.967], [4.256, 8.101, 7.026], [1.117, 3.062, 0.397], [1.758, 7.354, 8.74], [2.608, 9.986, 2.375], [6.557, 10.594, 4.828], [0.838, 5.235, 2.476], [8.7, 2.609, 0.342], [1.674, 5.28, 5.526], [1.069, 4.592, 8.342], [8.677, 2.105, 4.824], [4.668, 8.486, 3.875], [4.506, 0.487, 6.996], [8.385, 7.776, 0.027], [4.389, 5.033, 6.927], [7.032, 7.131, 2.673], [0.809, 7.959, 1.065], [4.655, 2.962, 9.002]], "Y": [[1.422, 10.25, 8.202]]}}, "structure_relaxed_by_dft": {"cubic_cell_side_angstrom": 10.604, "positions_angstrom": {"O": [[10.279, 5.317, 8.768], [1.308, 9.37, 1.612], [8.25, 1.135, 0.142], [9.852, 5.11, 2.304], [5.472, 0.816, 5.72], [4.179, 8.184, 5.365], [4.019, 2.424, 10.34], [1.119, 6.816, 5.741], [6.105, 3.561, 9.235], [1.763, 7.809, 10.244], [3.228, 5.238, 5.757], [8.625, 3.486, 3.978], [2.879, 0.659, 6.617], [1.576, 4.284, 1.36], [1.004, 4.302, 6.703], [10.209, 1.54, 4.985], [2.192, 0.386, 3.484], [8.596, 3.528, 9.524], [9.358, 7.863, 6.02], [7.059, 6.74, 5.663], [4.874, 9.559, 7.432], [2.833, 8.238, 7.836], [3.817, 4.052, 8.073], [0.823, 9.523, 6.047], [7.366, 7.498, 1.261], [1.277, 3.385, 9.374], [4.995, 1.656, 8.008], [5.557, 7.269, 3.207], [7.661, 0.97, 4.201], [10.18, 2.796, 0.799], [2.964, 0.204, 9.418], [1.81, 1.693, 0.708], [8.219, 6.385, 9.766], [8.12, 9.143, 9.914], [8.122, 8.002, 3.681], [1.269, 4.872, 4.001], [7.833, 3.483, 1.451], [8.025, 2.686, 6.156], [5.643, 9.802, 3.738], [10.186, 0.095, 9.202], [0.424, 7.952, 8.028], [3.686, 0.117, 1.323], [7.998, 4.875, 7.518], [7.405, 5.506, 3.104], [7.295, 9.448, 5.721], [4.737, 6.611, 7.406], [3.392, 8.684, 2.947], [5.609, 4.293, 6.211], [1.25, 6.764, 2.077], [9.933, 7.814, 0.639], [2.099, 5.805, 8.545], [7.765, 0.69, 8.287]], "Sc": [[1.361, 0.643, 5.132], [7.231, 2.527, 7.962], [7.37, 4.798, 5.663]], "Si": [[7.925, 8.015, 5.312], [3.188, 1.076, 0.116], [8.463, 4.368, 2.635], [0.278, 8.041, 6.368], [8.602, 0.065, 9.5], [8.687, 5.097, 8.914], [4.26, 8.114, 6.987], [1.091, 3.072, 0.384], [1.792, 7.347, 8.719], [2.646, 9.981, 2.333], [6.541, 10.586, 4.839], [0.86, 5.245, 2.459], [8.662, 2.67, 0.32], [1.646, 5.292, 5.529], [1.036, 4.596, 8.321], [8.704, 2.056, 4.848], [4.699, 8.48, 3.845], [4.48, 0.495, 6.976], [8.419, 7.742, 0.054], [4.389, 5.067, 6.896], [7.108, 7.1, 2.79], [0.882, 7.939, 1.019], [4.669, 2.975, 8.97]], "Y": [[1.376, 10.263, 8.245]]}}, "run_times": ["a learned potential's quench at 7 K/ps in LAMMPS, 4 melts to a run, 4 runs (398 to 400 atoms): 4,187 to 4,237 s each on 4 vCPUs (AMD EPYC).", "a learned potential's quench of 6 small cells in LAMMPS (79 atoms): 218 s on 4 vCPUs (AMD EPYC).", "r²SCAN relaxation, 6 runs (79 atoms): 34 to 52 s each on 16 vCPUs (AMD EPYC, Intel Xeon).", "r²SCAN single point, 6 runs (79 atoms): 10 to 12 s each on 16 vCPUs (AMD EPYC).", "HSE06 single point, 6 runs (79 atoms): 21 to 22 s each on 16 vCPUs (AMD EPYC)."]}